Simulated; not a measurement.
{"material": "P6/mmm CoSn(10-10) on P6₃/mmc AgAlO₂(11-20)", "family": "metals on semiconductors and insulators", "design": {"substrate": "AgAlO2", "film": "CoSn", "fit": 1}, "method": "One abrupt interface between two stoichiometric slabs in vacuum, at 0 K, with the film strained to the substrate. Indices are on the axes of each space group's standard setting. Each crystal was relaxed beforehand in r²SCAN+rVV10 in VASP. The learned potential PET-MAD ranked its faces and endings, and with D3 chose the arrangement, and but for magnetic metals and some other magnets set the film's thinning and inner displacements and each slab's far face, which DFT holds as they are. r²SCAN+rVV10 in our DFT code (PAW, 480 eV, dipole correction) relaxed up to 6 Å on each side of the interface, and the same atoms of each slab alone, for up to three pairs of endings. The values are those of the pair with the highest work of separation less the cost of its two cuts, which is the potential's less what the bare slabs gain in DFT. Band edges are those of the unstrained bulk crystals in HSE06, plus any spin–orbit shift from r²SCAN in VASP, lined up by the atoms' potentials in each slab's middle, and followed to the interface along any field there.", "check_against_measurements": {"summary": "The barriers were compared with published measurements on 249 pairs, whatever face was measured and with a pair's two barriers related by its measured gap, and were 0.45 eV off for electrons and 0.53 for holes (root mean square), with the largest misses on wide gaps. Their differences between two substrates under one metal beat predicting none, though for electrons only narrowly without the gaps of over 5 eV, but those between two metals on one substrate didn't: they were 0.44 eV off against 0.38, though 70% of those measured at 0.2 eV or more had the right sign. The works were compared with those of 62 pairs, mostly from liquid drops on ceramics or glass and then raised by 28% (the median by which the solid metals' calculated surface energies exceed their liquids' measured surface tensions), and were 0.76 J/m² too high on average, most of all on nitrides, SiC and diamond, and their differences were worse than predicting none (1.04 against 0.54 J/m²). The dipole is unchecked. Where two metals' barriers were calculated to differ by 0.65 eV or more, the measured difference was typically a third of that, so a ranking of metals is the calculation's, and may not hold in real contacts. The 25 electron barriers that were calculated at 0.6 eV or less, with 1.5 eV or more for holes, were 0.5 eV too low on average. About a fifth of the library was added after this comparison: most of its magnets, ordered alloys and semimetals, every crystal of over 24 atoms, and those with Pr, Nd or a noble gas. Eleven electron barriers with those metals, seven of them Cr's, were then 0.77 eV off, or 0.43 without Cr on BN, which was 2.2 eV too low. Three more were stopped unfinished.", "properties": {"electron barrier": {"bar": "missed, with an error in a change of substrate of 0.63 eV, against a bar of 0.40 and 1.31 for predicting no change", "least_change_taken_as_resolved": "0.65 eV"}, "hole barrier": {"bar": "missed, with an error in a change of substrate of 0.80 eV, against a bar of 0.40 and 1.71 for predicting no change", "least_change_taken_as_resolved": "0.8 eV"}}, "failed": {"a barrier's change between two metals on one substrate": "an error of 0.44 eV, against a bar of 0.40 and 0.38 for predicting no change", "work of separation": "an error in a change of 1.04 J/m², against a bar of 0.45 and 0.54 for predicting no change"}}, "known_limit": "Against measurements of liquid metals on crystals with a gap, this method's works of separation did worse than predicting no change. They are those of ideal, clean faces, and can be many times the measured ones, above all on diamond, SiC and nitrides.", "warnings": ["CoSn is taken to have no magnetic order, and so has no spin here, whether or not r²SCAN would give it a moment.", "Nothing tests how far the two crystals would react in time, or whether this interface could be grown. Other faces, endings or oxygen contents can give very different values."], "substrate": {"formula": "AgAlO2", "space_group": "P6_3/mmc", "lattice_lengths_A": [2.869, 2.869, 12.224], "face": "(11-20)", "cells_in_the_ending": 1, "outer_planes_before_relaxing": "Ag₂Al₂O₄, Ag₂Al₂O₄ at 1.4 Å, Ag₂Al₂O₄ at 2.9 Å", "on_the_relaxed_bare_face": "each element's outermost atom lies at a depth of 0.0 Å for Ag, 0.1 Å for O and 0.4 Å for Al", "hse06_gap_eV": 2.88, "r2scan_rvv10_gap_without_spin_orbit_coupling_eV": 1.92, "spin_orbit_coupling_included": true, "bare_ionisation_energy_eV": 6.08, "bare_electron_affinity_eV": 3.2}, "film": {"formula": "CoSn", "space_group": "P6/mmm", "lattice_lengths_A": [5.231, 5.231, 4.174], "face": "(10-10)", "cells_in_the_ending": 1, "outer_planes_before_relaxing": "CoSn, Sn at 1.5 Å, Co₂ at 2.3 Å", "on_the_relaxed_bare_face": "each element's outermost atom lies at a depth of 0.0 Å for Co and 0.0 Å for Sn", "note": "The lattice lengths are the unstrained crystal's, and the bare levels the strained film's.", "bare_work_function_eV": 4.46}, "fit": "3 cells of CoSn(10-10) on 1 of AgAlO₂(11-20), with [1-210] along [1-100], in 60.7 Å² and 158 atoms; the film is strained by −2.4% and −5.0% in the plane and +3.0% along its normal", "values": {"electron_barrier_eV": 0.74, "hole_barrier_eV": 2.14, "work_of_separation_J_per_m2": 1.35, "shortest_distance_across_A": 1.96, "interface_dipole_eV": 0.52}, "standard_errors": {}, "definitions": {"electron_barrier_eV": "The substrate's conduction edge less the Fermi level.", "hole_barrier_eV": "The Fermi level less the substrate's valence edge.", "work_of_separation_J_per_m2": "The energy to part the interface into two relaxed slabs, with the film still strained.", "shortest_distance_across_A": "The shortest distance between an atom of the substrate and one of the film.", "interface_dipole_eV": "How far joining raises the film's levels against the substrate's, from where a common vacuum level puts them."}, "search": ["the learned potential PET-MAD, with D3's dispersion, relaxed 32 placings of 2 pairs of endings, and has a work of separation of 1.45 J/m² for this one", "AgAlO₂ ends, before relaxing and in one cell of its face, in Ag₂Al₂O₄, Ag₂Al₂O₄ at 1.4 Å, Ag₂Al₂O₄ at 2.9 Å", "CoSn ends, before relaxing and in one cell of its face, in CoSn, Sn at 1.5 Å, Co₂ at 2.3 Å"], "other_endings": ["in the same DFT with CoSn ending in Sn, Co₂ at 0.8 Å, Sn at 1.5 Å, which ranks 0.39 J/m² behind: electron barrier 0.41 eV, hole barrier 2.47 eV, dipole +0.71 eV and work of separation 0.96 J/m², with a bare work function of 4.32 eV for CoSn and Sn–O nearest across (its joined cell's furthest atom, of Ag, moved 0.61 Å)"], "bonding": "shortest distance across 1.96 Å (Co–O, the film's atom first); contacts within 1.17 times their covalent radii and 0.7 Å of both atoms' shortest: Co–O 3.3 per nm² at 1.96 Å, Co–Ag 4.9 per nm² at 2.60–2.98 Å, Sn–Ag 3.3 per nm² at 2.63–3.02 Å, Sn–Al 3.3 per nm² at 2.96 Å", "structure": {"cell_A": [[4.97, 0.0, 0.0], [0.0, 12.224, 0.0], [0.0, 0.0, 46.08]], "symbols": "Ag Ag Al Al O O O O Ag Ag Al Al O O O O Ag Ag Al Al O O O O Ag Ag Al Al O O O O Ag Ag Al Al O O O O Ag Ag Al Al O O O O Ag Ag Al Al O O O O Ag Ag Al Al O O O O Ag Ag Al Al O O O O Ag Ag Al Al O O O O Ag Ag Al Al O O O O Ag Ag Al Al O O O O Ag Ag Al Al O O O O Sn Co Co Sn Co Sn Sn Co Co Sn Co Sn Sn Co Co Sn Co Sn Sn Co Co Sn Co Sn Sn Co Co Sn Co Sn Sn Co Co Sn Co Sn Sn Co Co Sn Co Sn Sn Co Co Sn Co Sn Sn Co Co Sn Co Sn", "substrate_atoms": 104, "positions_from_the_learned_potential_A": [[3.48, 3.05, 7.04], [1.5, 9.16, 7.04], [0.0, 12.22, 7.41], [0.0, 6.11, 7.41], [3.51, 0.93, 7.1], [1.46, 11.28, 7.11], [1.46, 7.04, 7.1], [3.51, 5.17, 7.11], [0.9, 3.06, 8.54], [4.07, 9.17, 8.54], [2.48, 12.22, 8.46], [2.49, 6.11, 8.46], [0.89, 0.98, 8.62], [4.08, 11.24, 8.63], [4.08, 7.09, 8.62], [0.89, 5.13, 8.62], [3.35, 3.06, 9.99], [1.62, 9.17, 9.99], [4.97, 12.22, 10.08], [4.97, 6.11, 10.08], [3.33, 0.95, 10.01], [1.64, 11.28, 10.01], [1.64, 7.06, 10.01], [3.33, 5.16, 10.01], [0.84, 3.06, 11.44], [4.13, 9.17, 11.44], [2.48, 0.0, 11.43], [2.48, 6.11, 11.43], [0.83, 0.96, 11.47], [4.14, 11.27, 11.47], [4.14, 7.07, 11.47], [0.83, 5.16, 11.47], [3.31, 3.06, 12.89], [1.66, 9.17, 12.89], [0.0, 0.0, 12.89], [0.0, 6.11, 12.89], [3.31, 0.95, 12.89], [1.66, 11.27, 12.89], [1.66, 7.07, 12.89], [3.31, 5.16, 12.89], [0.83, 3.06, 14.32], [4.14, 9.17, 14.32], [2.48, 0.0, 14.32], [2.48, 6.11, 14.32], [0.83, 0.95, 14.32], [4.14, 11.27, 14.32], [4.14, 7.07, 14.32], [0.83, 5.16, 14.32], [3.31, 3.06, 15.76], [1.66, 9.17, 15.76], [0.0, 0.0, 15.76], [0.0, 6.11, 15.76], [3.31, 0.95, 15.76], [1.66, 11.27, 15.76], [1.66, 7.07, 15.76], [3.31, 5.16, 15.76], [0.83, 3.06, 17.19], [4.14, 9.17, 17.19], [2.48, 0.0, 17.19], [2.48, 6.11, 17.19], [0.83, 0.95, 17.19], [4.14, 11.27, 17.19], [4.14, 7.07, 17.19], [0.83, 5.16, 17.19], [3.31, 3.06, 18.63], [1.66, 9.17, 18.63], [0.0, 0.0, 18.63], [0.0, 6.11, 18.63], [3.31, 0.95, 18.63], [1.66, 11.27, 18.63], [1.66, 7.07, 18.63], [3.31, 5.16, 18.63], [0.83, 3.06, 20.05], [4.14, 9.17, 20.09], [2.48, 12.22, 20.06], [2.48, 6.12, 20.06], [0.83, 0.95, 20.06], [4.14, 11.27, 20.06], [4.14, 7.07, 20.06], [0.83, 5.16, 20.06], [3.31, 3.06, 21.44], [1.65, 9.17, 21.58], [4.97, 12.22, 21.45], [4.97, 6.12, 21.45], [3.32, 0.95, 21.5], [1.65, 11.28, 21.53], [1.65, 7.06, 21.53], [3.32, 5.16, 21.5], [0.79, 3.06, 22.97], [4.14, 9.17, 23.06], [2.49, 0.03, 22.99], [2.49, 6.09, 22.99], [0.86, 0.99, 22.9], [4.11, 11.24, 22.92], [4.1, 7.1, 22.92], [0.86, 5.13, 22.9], [3.25, 3.06, 24.2], [1.65, 9.17, 24.78], [4.95, 0.05, 24.18], [4.94, 6.07, 24.18], [3.43, 0.95, 24.33], [1.5, 11.33, 24.37], [1.5, 7.0, 24.38], [3.43, 5.17, 24.33], [3.76, 1.03, 39.04], [4.92, 11.21, 37.96], [2.59, 11.21, 37.96], [1.27, 1.03, 37.38], [1.27, 11.21, 35.78], [3.75, 11.21, 35.69], [1.27, 1.03, 34.28], [2.51, 11.21, 33.43], [0.03, 11.21, 33.43], [3.76, 1.03, 32.61], [3.75, 11.21, 31.1], [1.27, 11.2, 31.12], [3.76, 1.02, 29.57], [0.07, 11.21, 28.8], [2.46, 11.21, 28.79], [1.28, 1.01, 27.77], [1.23, 11.25, 26.3], [3.73, 11.12, 26.6], [3.76, 5.1, 39.04], [4.92, 3.06, 37.96], [2.59, 3.06, 37.96], [1.27, 5.1, 37.38], [1.27, 3.07, 35.78], [3.75, 3.06, 35.69], [1.27, 5.1, 34.28], [2.51, 3.06, 33.43], [0.03, 3.06, 33.43], [3.76, 5.1, 32.61], [3.76, 3.06, 31.12], [1.28, 3.05, 31.16], [3.76, 5.11, 29.57], [0.11, 3.06, 28.9], [2.48, 3.06, 28.86], [1.28, 5.11, 27.77], [1.3, 3.06, 26.44], [3.82, 3.05, 26.74], [3.76, 9.18, 39.04], [4.92, 7.14, 37.96], [2.59, 7.14, 37.96], [1.27, 9.18, 37.38], [1.27, 7.14, 35.78], [3.75, 7.13, 35.69], [1.27, 9.18, 34.28], [2.51, 7.14, 33.43], [0.03, 7.14, 33.43], [3.76, 9.18, 32.61], [3.75, 7.14, 31.1], [1.27, 7.14, 31.12], [3.75, 9.17, 29.56], [0.07, 7.14, 28.8], [2.46, 7.14, 28.79], [1.25, 9.17, 27.77], [1.23, 7.1, 26.3], [3.73, 7.22, 26.6]], "relaxed_positions_A": [[3.48, 3.05, 7.04], [1.5, 9.16, 7.04], [0.0, 12.22, 7.41], [0.0, 6.11, 7.41], [3.51, 0.93, 7.1], [1.46, 11.28, 7.11], [1.46, 7.04, 7.1], [3.51, 5.17, 7.11], [0.9, 3.06, 8.54], [4.07, 9.17, 8.54], [2.48, 12.22, 8.46], [2.49, 6.11, 8.46], [0.89, 0.98, 8.62], [4.08, 11.24, 8.63], [4.08, 7.09, 8.62], [0.89, 5.13, 8.62], [3.35, 3.06, 9.99], [1.62, 9.17, 9.99], [4.97, 12.22, 10.08], [4.97, 6.11, 10.08], [3.33, 0.95, 10.01], [1.64, 11.28, 10.01], [1.64, 7.06, 10.01], [3.33, 5.16, 10.01], [0.84, 3.06, 11.44], [4.13, 9.17, 11.44], [2.48, 0.0, 11.43], [2.48, 6.11, 11.43], [0.83, 0.96, 11.47], [4.14, 11.27, 11.47], [4.14, 7.07, 11.47], [0.83, 5.16, 11.47], [3.31, 3.06, 12.89], [1.66, 9.17, 12.89], [0.0, 0.0, 12.89], [0.0, 6.11, 12.89], [3.31, 0.95, 12.89], [1.66, 11.27, 12.89], [1.66, 7.07, 12.89], [3.31, 5.16, 12.89], [0.83, 3.06, 14.32], [4.14, 9.17, 14.32], [2.48, 0.0, 14.32], [2.48, 6.11, 14.32], [0.83, 0.95, 14.32], [4.14, 11.27, 14.32], [4.14, 7.07, 14.32], [0.83, 5.16, 14.32], [3.31, 3.06, 15.76], [1.66, 9.17, 15.76], [0.0, 0.0, 15.76], [0.0, 6.11, 15.76], [3.31, 0.95, 15.76], [1.66, 11.27, 15.76], [1.66, 7.07, 15.76], [3.31, 5.16, 15.76], [0.83, 3.06, 17.19], [4.14, 9.17, 17.19], [2.48, 0.0, 17.19], [2.48, 6.11, 17.19], [0.83, 0.95, 17.19], [4.14, 11.27, 17.19], [4.14, 7.07, 17.19], [0.83, 5.16, 17.19], [3.31, 3.06, 18.63], [1.66, 9.17, 18.63], [0.0, 0.0, 18.63], [0.0, 6.11, 18.63], [3.31, 0.95, 18.63], [1.66, 11.27, 18.63], [1.66, 7.07, 18.63], [3.31, 5.16, 18.63], [0.83, 3.06, 20.07], [4.14, 9.17, 20.11], [2.48, 12.22, 20.07], [2.48, 6.12, 20.07], [0.83, 0.95, 20.06], [4.14, 11.26, 20.06], [4.14, 7.07, 20.06], [0.83, 5.16, 20.06], [3.3, 3.06, 21.47], [1.65, 9.17, 21.61], [4.97, 12.22, 21.46], [4.97, 6.12, 21.46], [3.32, 0.95, 21.49], [1.65, 11.27, 21.53], [1.65, 7.06, 21.53], [3.32, 5.17, 21.49], [0.79, 3.06, 22.98], [4.12, 9.17, 23.08], [2.49, 0.02, 22.99], [2.49, 6.09, 22.99], [0.85, 0.98, 22.9], [4.11, 11.24, 22.91], [4.11, 7.1, 22.91], [0.85, 5.13, 22.9], [3.25, 3.06, 24.26], [1.58, 9.17, 24.8], [4.94, 0.04, 24.19], [4.94, 6.08, 24.19], [3.43, 0.96, 24.3], [1.5, 11.33, 24.37], [1.5, 7.01, 24.37], [3.43, 5.16, 24.3], [3.77, 1.02, 39.09], [4.93, 11.21, 38.01], [2.61, 11.21, 38.01], [1.29, 1.02, 37.44], [1.28, 11.21, 35.83], [3.77, 11.2, 35.75], [1.29, 1.02, 34.33], [2.53, 11.21, 33.48], [0.04, 11.21, 33.48], [3.77, 1.02, 32.67], [3.77, 11.2, 31.13], [1.28, 11.2, 31.18], [3.78, 1.02, 29.61], [0.09, 11.21, 28.86], [2.47, 11.21, 28.86], [1.3, 1.01, 27.82], [1.23, 11.25, 26.31], [3.73, 11.2, 26.68], [3.77, 5.1, 39.09], [4.93, 3.06, 38.01], [2.61, 3.06, 38.01], [1.29, 5.1, 37.44], [1.28, 3.06, 35.83], [3.77, 3.05, 35.75], [1.29, 5.1, 34.33], [2.53, 3.06, 33.48], [0.04, 3.06, 33.48], [3.77, 5.1, 32.67], [3.78, 3.06, 31.18], [1.3, 3.06, 31.22], [3.78, 5.1, 29.61], [0.13, 3.06, 28.96], [2.51, 3.06, 28.93], [1.3, 5.11, 27.82], [1.34, 3.06, 26.55], [3.85, 3.06, 26.82], [3.77, 9.17, 39.09], [4.93, 7.13, 38.01], [2.61, 7.13, 38.01], [1.29, 9.17, 37.44], [1.28, 7.14, 35.83], [3.77, 7.13, 35.75], [1.29, 9.17, 34.33], [2.53, 7.14, 33.48], [0.04, 7.13, 33.48], [3.77, 9.17, 32.67], [3.77, 7.14, 31.13], [1.28, 7.14, 31.18], [3.76, 9.17, 29.58], [0.09, 7.14, 28.86], [2.47, 7.14, 28.86], [1.25, 9.17, 27.8], [1.23, 7.09, 26.31], [3.73, 7.14, 26.68]], "largest_force_eV_per_A": 0.042}, "run_times": ["structure search with the learned potential PET-MAD and D3 (158 atoms): 353 s on 16 vCPUs (AMD EPYC).", "r²SCAN+rVV10 potentials and edges of a bulk crystal in our DFT code (8 atoms): 3 s on 16 vCPUs (AMD EPYC).", "HSE06 band edges of a bulk crystal in our DFT code (8 atoms): 8 s on 16 vCPUs (AMD EPYC).", "r²SCAN+rVV10 relaxation of a slab in our DFT code, 5 runs (54 to 158 atoms): 60 to 945 s each on 16 vCPUs (AMD EPYC).", "r²SCAN+rVV10 single point of a slab in our DFT code, 2 runs (158 atoms): 394 to 428 s each on 60 vCPUs (Intel Xeon).", "r²SCAN+rVV10 single point of a slab in our DFT code, 3 runs (54 to 104 atoms): 87 to 185 s each on 16 vCPUs (AMD EPYC, Intel Xeon)."]}